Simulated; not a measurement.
{"material": "amorphous Sb₁₆Se₇₀.₆Te₁₃.₄", "family": "chalcogenide glasses", "design": {"Ge": 0, "As": 0, "Sb": 16, "Si": 0, "Ga": 0, "chalcogens": {"Se": 84, "Te": 16}}, "nominal_atomic_percent": {"Sb": 16, "Se": 70.56, "Te": 13.44}, "method": "One small cell of this glass. Two learned potentials were used, both NEPs fitted to r²SCAN-D3. The second is the first, fitted further with 1,739 structures of Sb with S, Se or Te. The second quenched this cell from the melt, at the density of its own larger glasses. The first's quench, which is also among the runs, only gave the glass's own record its density. r²SCAN-D3 in the DFT code relaxed the atoms without spin, with the volume held, and HSE06 was run on the result. A gap lies between a cell's highest filled and lowest empty levels at Γ. The gap without tail states leaves about four orbitals per hundred atoms out of each band. The formation energy is from the elements' crystals, with no correction. The quench is many orders of magnitude faster than any real melt's, and the glass has no hydrogen or pores, so a deposited film may be denser or lighter. This composition may crystallise or unmix when it is really melted. The potentials' structures are approximate, which can leave the gaps a little too narrow, and the second's haven't been compared with measurements. No glass with Sb and without Ge was compared with measurements.", "check_against_measurements": "None of these values has been checked against measurements.", "atoms_in_the_cell": {"Sb": 12, "Se": 56, "Te": 11}, "shows_crystalline_order": false, "formation_energy_ev_per_atom": -0.001, "r2scan_gap_ev": null, "r2scan_gap_without_tail_states_ev": 1.261, "hse06_gap_ev": null, "hse06_gap_without_tail_states_ev": 1.727, "relaxation": {"converged": true, "largest_force_left_ev_per_angstrom": 0.032}, "structure_from_the_learned_potential": {"cubic_cell_side_angstrom": 13.681, "positions_angstrom": {"Sb": [[5.215, 8.013, 1.269], [2.223, 0.743, 2.249], [13.461, 9.423, 2.359], [10.327, 8.033, 12.949], [3.389, 10.362, 12.85], [0.413, 9.96, 9.934], [10.25, 2.794, 7.364], [5.705, 12.632, 1.996], [6.448, 2.338, 1.745], [8.742, 10.624, 2.632], [3.087, 10.369, 4.319], [11.598, 11.788, 0.115]], "Se": [[8.73, 1.765, 5.501], [8.558, 7.113, 11.201], [1.255, 6.161, 10.884], [13.52, 0.752, 3.374], [1.089, 3.908, 7.631], [7.191, 0.465, 8.343], [0.202, 12.899, 5.08], [4.304, 12.942, 10.892], [4.705, 3.774, 8.996], [10.968, 12.766, 7.188], [4.788, 2.757, 11.151], [12.963, 0.334, 6.972], [4.611, 7.12, 6.959], [8.511, 3.349, 10.99], [5.028, 0.777, 0.217], [8.586, 4.714, 8.051], [12.293, 7.395, 6.063], [2.875, 12.356, 9.074], [1.281, 3.825, 1.767], [1.425, 1.557, 10.345], [4.848, 4.339, 2.394], [11.88, 8.575, 9.793], [11.862, 5.182, 12.252], [2.294, 6.757, 3.929], [11.319, 1.681, 12.57], [11.364, 11.175, 2.731], [9.016, 1.414, 12.246], [13.34, 9.887, 13.463], [13.502, 2.964, 9.362], [8.214, 5.805, 5.995], [2.375, 7.068, 6.259], [4.226, 10.968, 7.726], [11.574, 4.027, 5.439], [1.148, 0.142, 13.619], [12.255, 7.068, 2.2], [0.167, 6.231, 12.983], [8.656, 6.952, 1.037], [3.82, 9.062, 10.507], [5.588, 0.887, 3.764], [1.154, 2.25, 12.576], [2.529, 11.779, 2.172], [3.295, 4.471, 0.643], [9.44, 10.504, 13.004], [1.282, 4.607, 3.984], [8.435, 11.538, 5.098], [5.4, 9.388, 3.502], [8.287, 12.99, 1.603], [4.232, 12.257, 5.727], [5.926, 10.051, 13.457], [10.768, 12.057, 9.42], [9.248, 8.823, 7.765], [12.843, 12.266, 10.429], [12.471, 9.74, 6.132], [2.692, 8.361, 0.764], [0.748, 10.348, 7.333], [11.427, 3.587, 0.259]], "Te": [[12.79, 6.628, 8.435], [3.757, 6.643, 11.165], [7.959, 9.168, 9.889], [6.509, 4.195, 12.31], [7.395, 9.491, 6.105], [5.777, 5.468, 5.406], [2.145, 1.883, 6.462], [6.78, 12.666, 10.263], [9.943, 7.224, 3.217], [4.812, 1.876, 7.311], [10.088, 2.942, 3.703]]}}, "structure_relaxed_by_dft": {"cubic_cell_side_angstrom": 13.681, "positions_angstrom": {"Sb": [[5.062, 8.27, 1.245], [1.985, 0.927, 2.321], [13.229, 9.514, 2.386], [10.282, 8.107, 12.78], [3.102, 10.358, 12.673], [13.632, 10.172, 10.006], [10.898, 2.602, 6.815], [5.901, 12.953, 2.298], [6.583, 2.583, 1.824], [8.607, 10.568, 2.568], [2.915, 10.728, 4.262], [11.431, 11.819, 13.519]], "Se": [[9.686, 1.104, 5.078], [8.683, 7.022, 10.989], [1.583, 5.365, 10.818], [13.245, 0.307, 3.086], [0.83, 3.695, 7.519], [7.318, 0.285, 8.303], [0.056, 12.605, 4.922], [4.35, 12.991, 10.839], [5.139, 3.675, 8.885], [11.204, 12.766, 7.323], [4.813, 3.109, 11.18], [13.511, 0.3, 6.826], [4.849, 7.005, 6.939], [8.713, 2.646, 11.022], [5.234, 0.919, 0.364], [9.104, 4.169, 7.982], [12.27, 7.117, 6.535], [2.783, 12.072, 9.048], [1.27, 4.158, 2.079], [1.823, 1.651, 10.333], [5.035, 4.765, 1.977], [11.337, 9.024, 9.82], [11.717, 5.01, 12.066], [2.103, 7.126, 4.282], [11.333, 1.608, 13.419], [11.22, 11.164, 2.628], [9.116, 1.076, 12.746], [13.32, 10.0, 13.466], [13.541, 2.305, 9.131], [8.32, 5.708, 6.383], [2.549, 6.838, 6.553], [4.27, 10.956, 7.63], [11.63, 4.126, 4.842], [0.869, 0.493, 13.666], [12.163, 7.099, 2.475], [13.627, 6.332, 12.361], [8.555, 7.019, 0.819], [3.347, 8.866, 10.456], [5.749, 1.296, 3.933], [1.251, 2.485, 12.433], [2.78, 12.066, 2.06], [3.303, 4.236, 0.575], [9.334, 10.527, 12.727], [2.045, 4.657, 4.154], [8.205, 11.42, 4.969], [5.127, 9.433, 3.567], [8.55, 13.078, 1.846], [4.344, 12.366, 5.727], [5.624, 10.296, 13.353], [10.617, 13.232, 9.506], [8.816, 9.55, 7.967], [12.56, 12.541, 10.776], [12.47, 9.505, 6.21], [2.524, 8.429, 0.689], [0.644, 10.161, 7.423], [11.249, 3.815, 0.455]], "Te": [[12.756, 7.026, 9.025], [3.793, 6.506, 11.236], [7.367, 8.933, 9.969], [6.965, 4.094, 12.13], [7.118, 9.353, 6.005], [5.998, 5.033, 5.671], [2.14, 1.917, 6.157], [6.653, 12.362, 10.262], [9.722, 7.303, 3.082], [5.08, 1.407, 7.743], [9.75, 3.089, 3.409]]}}, "notes_on_the_results": {"why_null": "Values of r2scan_gap_ev and hse06_gap_ev that aren't known to be sound are left out."}, "run_times": ["the first learned potential's quench at 0.5 K/ps in LAMMPS, 4 melts to a run, 4 runs (400 to 401 atoms): 8,951 to 9,447 s each on 4 vCPUs (AMD EPYC).", "the second learned potential's quench at 0.5 K/ps in LAMMPS, 16 melts to a run: 5,784 s on 16 vCPUs (AMD EPYC).", "the second learned potential's quench of small cells in LAMMPS, 6 cells to a run: 96 s on 8 vCPUs (Intel Xeon).", "r²SCAN-D3 relaxation of the atoms in the DFT code, 6 cells to a run: 1,177 s on 16 vCPUs (Intel Xeon).", "HSE06 single point, 6 cells to a run: 237 s on 16 vCPUs (Intel Xeon).", "r²SCAN-D3 single point, 6 cells to a run: 38 s on 16 vCPUs (AMD EPYC)."]}